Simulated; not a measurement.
{"material": "I4₁/amd ZrSiO₄(100) on R-3m Ba₂NF(0001)", "family": "junctions of semiconductors and insulators", "design": {"substrate": "Ba2NF", "film": "ZrSiO4", "fit": 1}, "method": "One abrupt interface between two stoichiometric slabs in vacuum, at 0 K, with the film strained to the substrate. Indices are on the axes of each space group's standard setting. Each crystal was relaxed beforehand in r²SCAN+rVV10 in VASP. The learned potential PET-MAD ranked its faces and endings, and with D3 chose the arrangement, and but for magnetic metals and some other magnets set the film's thinning and inner displacements and each slab's far face, which DFT holds as they are. r²SCAN+rVV10 in our DFT code (PAW, 480 eV, dipole correction) relaxed up to 6 Å on each side of the interface, and the same atoms of each slab alone, for up to three pairs of endings. The values are those of the pair with the highest work of separation less the cost of its two cuts, which is the potential's less what the bare slabs gain in DFT. Band edges are those of the unstrained bulk crystals in HSE06, plus any spin–orbit shift from r²SCAN in VASP, lined up by the atoms' potentials in each slab's middle, and followed to the interface along any field there.", "check_against_measurements": {"summary": "The valence offsets were compared with published measurements on 103 pairs, whatever face was measured, and the conduction offsets on 40, many of them derived from measured gaps. They were 0.91 and 0.93 eV off (root mean square). Half of the valence offsets were within 0.38 eV, but 19 missed by over 1 eV, and the worst by 3.9 eV. Sorted afterwards, those with a face that is said to be made neutral by a partly filled plane, or with a warning of a field, did no better than predicting no change, and those with a gap of over 6 eV were about 1.2 eV off. The work and the dipole are unchecked. About a fifth of the library was added after this comparison: most of its magnets, ordered alloys and semimetals, every crystal of over 24 atoms, and those with Pr, Nd or a noble gas.", "properties": {"valence offset": {"bar": "missed, with a mean error in a change of 0.92 eV, against a bar of 0.35 and 1.76 for predicting no change", "least_change_taken_as_resolved": "0.95 eV"}, "conduction offset": {"bar": "missed, with a mean error in a change of 0.70 eV, against a bar of 0.35 and 1.42 for predicting no change", "least_change_taken_as_resolved": "0.95 eV"}}}, "known_limit": "Our DFT code often warns that a k-mesh, which is shifted off Γ, lacks the crystal's symmetry. For 107 bulk crystals with that warning, the HSE06 gaps were within 0.1 eV of VASP's. Its effect on the slabs is untested.", "warnings": ["Nothing tests how far the two crystals would react in time, or whether this interface could be grown. Other faces, endings or oxygen contents can give very different values."], "caution": "Some of these results are doubtful; see the notes after them.", "substrate": {"formula": "Ba2NF", "space_group": "R-3m", "lattice_lengths_A": [3.977, 3.977, 19.709], "face": "(0001)", "cells_in_the_ending": 2, "outer_planes_before_relaxing": "F, Ba₂ at 1.8 Å", "on_the_relaxed_bare_face": "each element's outermost atom lies at a depth of 0.0 Å for F, 1.2 Å for Ba and 2.7 Å for N", "hse06_gap_eV": 1.84, "r2scan_rvv10_gap_without_spin_orbit_coupling_eV": 1.1, "spin_orbit_coupling_included": true, "bare_ionisation_energy_eV": 3.39, "bare_electron_affinity_eV": 1.55}, "film": {"formula": "ZrSiO4", "space_group": "I4_1/amd", "lattice_lengths_A": [6.605, 6.605, 5.99], "face": "(100)", "cells_in_the_ending": 1, "outer_planes_before_relaxing": "O₂, Zr₂Si₂O₄ at 1.2 Å, O₂ at 2.4 Å", "on_the_relaxed_bare_face": "each element's outermost atom lies at a depth of 0.0 Å for O, 1.0 Å for Si and 1.2 Å for Zr", "note": "The lattice lengths are the unstrained crystal's, and the bare levels the strained film's.", "hse06_gap_eV": 6.49, "r2scan_rvv10_gap_without_spin_orbit_coupling_eV": 5.27, "spin_orbit_coupling_included": true, "bare_ionisation_energy_eV": 8.96, "bare_electron_affinity_eV": 2.47}, "fit": "2 cells of ZrSiO₄(100) on 6 of Ba₂NF(0001), with [010] along [1-100], in 82.2 Å² and 240 atoms; the film is strained by +4.3% and −0.4% in the plane and −0.4% along its normal", "values": {"valence_offset_eV": -4.82, "conduction_offset_eV": -0.17, "work_of_separation_J_per_m2": 1.06, "shortest_distance_across_A": 2.02, "interface_dipole_eV": 0.74, "alignment": "staggered (type II), with the lower conduction edge in ZrSiO₄ and the higher valence edge in Ba₂NF"}, "standard_errors": {}, "definitions": {"valence_offset_eV": "The film's valence edge less the substrate's.", "conduction_offset_eV": "The film's conduction edge less the substrate's.", "work_of_separation_J_per_m2": "The energy to part the interface into two relaxed slabs, with the film still strained.", "shortest_distance_across_A": "The shortest distance between an atom of the substrate and one of the film.", "interface_dipole_eV": "How far joining raises the film's levels against the substrate's, from where a common vacuum level puts them."}, "search": ["the learned potential PET-MAD, with D3's dispersion, relaxed 32 placings, and has a work of separation of 1.28 J/m² for this one", "Ba₂NF(0001) is made neutral by a partly filled outer plane, and ends, before relaxing and in 2 cells of its face, in F, Ba₂ at 1.8 Å", "ZrSiO₄ ends, before relaxing and in one cell of its face, in O₂, Zr₂Si₂O₄ at 1.2 Å, O₂ at 2.4 Å"], "other_endings": [], "bonding": "shortest distance across 2.02 Å (Zr–F, the film's atom first); contacts within 1.17 times their covalent radii and 0.7 Å of both atoms' shortest: Zr–F 2.4 per nm² at 2.02–2.07 Å, O–Ba 8.5 per nm² at 2.88–3.27 Å, Zr–Ba 1.2 per nm² at 4.27 Å", "structure": {"cell_A": [[-5.965, -3.444, 0.0], [5.965, -10.332, 0.0], [0.0, 0.0, 60.48]], "symbols": "F Ba Ba N N Ba Ba F F Ba Ba N N Ba Ba F F Ba Ba N N Ba Ba F F Ba Ba N N Ba Ba F F Ba Ba N N Ba Ba F F Ba Ba N N Ba Ba F F Ba Ba N N Ba Ba F F Ba Ba N N Ba Ba F F Ba Ba N N Ba Ba F F Ba Ba N N Ba Ba F F Ba Ba N N Ba Ba F F Ba Ba N N Ba Ba F O O Zr Zr Si Si O O O O O O O O Zr Zr Si Si O O O O O O O O Zr Zr Si Si O O O O O O O O Zr Zr Si Si O O O O O O O O Zr Zr Si Si O O O O O O O O Zr Zr Si Si O O O O O O O O Zr Zr Si Si O O O O O O O O Zr Zr Si Si O O O O O O O O Zr Zr Si Si O O O O O O O O Zr Zr Si Si O O O O O O O O Zr Zr Si Si O O O O O O O O Zr Zr Si Si O O O O O O", "substrate_atoms": 96, "positions_from_the_learned_potential_A": [[-0.02, -4.6, 7.5], [-1.95, -5.72, 8.86], [1.93, -5.78, 8.76], [-0.01, -6.89, 10.25], [1.98, -3.44, 10.48], [-2.01, -8.05, 11.86], [0.03, -4.57, 11.82], [1.99, -5.74, 13.72], [-1.99, -5.74, 13.72], [-0.0, -6.89, 15.51], [1.99, -3.44, 15.51], [-0.0, -4.59, 17.01], [-1.99, -8.04, 17.01], [-1.99, -5.74, 18.51], [1.99, -5.74, 18.51], [1.99, -3.44, 20.29], [-0.0, -6.89, 20.29], [-0.0, -4.59, 22.08], [-1.99, -8.04, 22.08], [1.99, -5.74, 23.58], [-1.99, -5.74, 23.58], [0.0, -6.89, 25.08], [-3.98, -6.89, 25.08], [-1.99, -8.04, 26.86], [-0.0, -4.59, 26.86], [1.95, -5.76, 28.69], [-2.08, -5.76, 28.76], [-1.94, -10.27, 30.36], [0.03, -6.89, 30.22], [1.99, -7.91, 31.79], [-2.06, -8.03, 31.79], [1.77, -3.45, 33.39], [3.96, -11.49, 7.5], [-3.94, -2.28, 8.86], [-0.06, -2.33, 8.76], [-2.0, -3.45, 10.25], [5.96, -10.33, 10.48], [-4.0, -4.6, 11.86], [4.0, -11.46, 11.82], [0.0, -2.3, 13.72], [-3.98, -2.3, 13.72], [-1.99, -3.44, 15.51], [-0.0, -0.0, 15.51], [-1.99, -1.15, 17.01], [-3.98, -4.59, 17.01], [-3.98, -2.3, 18.51], [0.0, -2.3, 18.51], [0.0, -0.0, 20.29], [-1.99, -3.44, 20.29], [-1.99, -1.15, 22.08], [-3.98, -4.59, 22.08], [-0.0, -2.3, 23.58], [-3.98, -2.3, 23.58], [-1.99, -3.44, 25.08], [-5.97, -3.44, 25.08], [-3.98, -4.59, 26.86], [-1.99, -1.15, 26.86], [-0.06, -2.29, 29.06], [-3.94, -2.29, 28.79], [2.01, -3.67, 30.12], [-2.23, -3.61, 30.16], [0.05, -4.73, 31.76], [-4.01, -4.45, 31.94], [-0.12, -2.3, 31.78], [1.97, -8.04, 7.5], [0.04, -9.17, 8.86], [3.92, -9.22, 8.76], [1.97, -10.33, 10.25], [3.97, -6.88, 10.48], [-0.02, -11.49, 11.86], [2.02, -8.02, 11.82], [3.98, -9.18, 13.72], [-0.0, -9.18, 13.72], [1.99, -10.33, 15.51], [3.98, -6.89, 15.51], [1.99, -8.04, 17.01], [-0.0, -11.48, 17.01], [0.0, -9.18, 18.51], [3.98, -9.18, 18.51], [3.98, -6.89, 20.29], [1.99, -10.33, 20.29], [1.99, -8.04, 22.08], [-0.0, -11.48, 22.08], [3.98, -9.18, 23.58], [-0.0, -9.18, 23.58], [1.99, -10.33, 25.08], [-1.99, -10.33, 25.08], [-0.0, -11.48, 26.86], [1.99, -8.04, 26.86], [3.98, -9.16, 28.81], [-0.0, -9.14, 28.8], [-0.0, -13.47, 30.26], [2.03, -10.15, 30.36], [3.9, -11.26, 32.04], [0.02, -11.39, 31.71], [4.15, -8.87, 33.4], [1.09, -9.81, 52.98], [4.56, -8.95, 52.98], [2.42, -5.23, 51.78], [0.25, -8.37, 51.77], [-1.28, -5.72, 51.93], [3.95, -7.88, 51.93], [0.33, -6.07, 51.94], [2.33, -7.52, 51.95], [-1.78, -7.29, 51.94], [-1.52, -9.75, 51.95], [4.45, -8.75, 50.59], [1.2, -10.01, 50.59], [2.65, -5.63, 49.74], [0.02, -7.96, 49.74], [0.97, -9.61, 48.53], [1.7, -3.99, 48.53], [3.21, -6.6, 48.53], [-0.54, -7.0, 48.53], [-1.15, -10.32, 48.52], [-2.14, -6.71, 48.53], [2.65, -8.13, 48.52], [0.02, -5.46, 48.52], [0.01, -7.94, 47.32], [2.66, -5.65, 47.32], [1.17, -9.96, 46.45], [4.48, -8.8, 46.45], [2.45, -5.29, 45.24], [0.22, -8.31, 45.24], [-1.26, -5.74, 45.24], [3.93, -7.85, 45.24], [0.34, -6.03, 45.24], [2.33, -7.56, 45.24], [-1.81, -7.27, 45.24], [-1.48, -9.76, 45.24], [4.48, -8.8, 44.03], [1.17, -9.96, 44.03], [2.66, -5.65, 43.16], [0.01, -7.94, 43.16], [0.96, -9.59, 41.95], [1.71, -4.0, 41.95], [3.21, -6.6, 41.95], [-0.54, -6.99, 41.95], [-1.15, -10.33, 41.95], [-2.15, -6.7, 41.95], [2.66, -8.14, 41.95], [0.01, -5.46, 41.95], [0.01, -7.94, 40.74], [2.66, -5.65, 40.74], [1.17, -9.96, 39.87], [4.48, -8.8, 39.87], [2.46, -5.29, 38.69], [0.22, -8.3, 38.71], [-1.25, -5.76, 38.7], [3.94, -7.86, 38.66], [0.35, -6.03, 38.66], [2.33, -7.58, 38.64], [-1.81, -7.28, 38.66], [-1.47, -9.77, 38.64], [4.49, -8.82, 37.44], [1.17, -9.98, 37.46], [2.69, -5.66, 36.57], [-0.0, -7.91, 36.56], [0.94, -9.58, 35.51], [1.78, -4.06, 35.36], [3.2, -6.64, 35.35], [-0.48, -7.05, 35.24], [-1.14, -10.39, 35.34], [-2.09, -6.69, 35.21], [2.64, -8.19, 35.43], [0.0, -5.47, 35.14], [0.1, -8.09, 34.13], [2.65, -5.74, 34.14], [-1.9, -4.65, 52.98], [1.58, -3.79, 52.98], [5.4, -10.4, 51.78], [-2.73, -3.2, 51.77], [1.7, -10.88, 51.93], [0.97, -2.72, 51.93], [3.31, -11.24, 51.94], [-0.65, -2.36, 51.95], [1.2, -12.46, 51.94], [-4.5, -4.59, 51.95], [1.47, -3.59, 50.59], [-1.78, -4.85, 50.59], [-0.33, -0.47, 49.74], [-2.96, -2.79, 49.74], [-2.01, -4.44, 48.53], [4.68, -9.15, 48.53], [0.23, -1.43, 48.53], [2.44, -12.16, 48.53], [-4.13, -5.16, 48.52], [0.84, -11.88, 48.53], [-0.33, -2.96, 48.52], [3.0, -10.63, 48.52], [-2.97, -2.77, 47.32], [-0.32, -0.49, 47.32], [-1.81, -4.79, 46.45], [1.5, -3.63, 46.45], [5.43, -10.45, 45.24], [-2.76, -3.14, 45.24], [1.72, -10.91, 45.24], [0.95, -2.69, 45.24], [3.33, -11.2, 45.24], [-0.66, -2.39, 45.24], [1.17, -12.44, 45.24], [-4.46, -4.6, 45.24], [1.5, -3.63, 44.03], [-1.81, -4.79, 44.03], [-0.32, -0.49, 43.16], [-2.97, -2.77, 43.16], [-2.02, -4.42, 41.95], [4.69, -9.17, 41.95], [0.23, -1.43, 41.95], [2.44, -12.16, 41.95], [-4.13, -5.17, 41.95], [0.84, -11.86, 41.95], [-0.32, -2.97, 41.95], [2.99, -10.62, 41.95], [-2.97, -2.77, 40.74], [-0.32, -0.49, 40.74], [-1.81, -4.79, 39.87], [1.5, -3.63, 39.87], [5.44, -10.46, 38.7], [-2.77, -3.13, 38.72], [1.72, -10.92, 38.7], [0.96, -2.7, 38.66], [3.32, -11.2, 38.66], [-0.65, -2.41, 38.64], [1.17, -12.45, 38.65], [-4.45, -4.61, 38.64], [1.51, -3.65, 37.43], [-1.78, -4.8, 37.46], [-0.34, -0.53, 36.59], [-2.99, -2.75, 36.57], [-2.02, -4.41, 35.51], [4.71, -9.25, 35.38], [0.25, -1.45, 35.35], [2.45, -12.24, 35.26], [-4.09, -5.16, 35.39], [0.84, -11.87, 35.2], [-0.29, -3.01, 35.32], [2.95, -10.67, 35.17], [-2.91, -2.92, 34.13], [-0.27, -0.47, 34.17]], "relaxed_positions_A": [[-0.02, -4.6, 7.5], [-1.95, -5.72, 8.86], [1.93, -5.78, 8.76], [-0.01, -6.89, 10.25], [1.98, -3.44, 10.48], [-2.01, -8.05, 11.86], [0.03, -4.57, 11.82], [1.99, -5.74, 13.72], [-1.99, -5.74, 13.72], [0.0, -6.89, 15.51], [1.99, -3.44, 15.51], [0.0, -4.59, 17.01], [-1.99, -8.04, 17.01], [-1.99, -5.74, 18.51], [1.99, -5.74, 18.51], [1.99, -3.44, 20.29], [0.0, -6.89, 20.29], [0.0, -4.59, 22.08], [-1.99, -8.04, 22.08], [1.99, -5.74, 23.58], [-1.99, -5.74, 23.58], [0.0, -6.89, 25.08], [-3.98, -6.89, 25.08], [-1.99, -8.04, 26.86], [0.0, -4.59, 26.86], [1.93, -5.75, 28.59], [-2.09, -5.75, 28.65], [-1.95, -10.28, 30.31], [0.05, -6.94, 30.15], [1.96, -7.95, 31.68], [-2.06, -8.03, 31.69], [1.78, -3.45, 33.35], [3.96, -11.49, 7.5], [-3.94, -2.28, 8.86], [-0.06, -2.33, 8.76], [-2.0, -3.45, 10.25], [5.96, -10.33, 10.48], [-4.0, -4.6, 11.86], [4.0, -11.46, 11.82], [0.0, -2.3, 13.72], [-3.98, -2.3, 13.72], [-1.99, -3.44, 15.51], [0.0, 0.0, 15.51], [-1.99, -1.15, 17.01], [-3.98, -4.59, 17.01], [-3.98, -2.3, 18.51], [0.0, -2.3, 18.51], [0.0, 0.0, 20.29], [-1.99, -3.44, 20.29], [-1.99, -1.15, 22.08], [-3.98, -4.59, 22.08], [0.0, -2.3, 23.58], [-3.98, -2.3, 23.58], [-1.99, -3.44, 25.08], [-5.97, -3.44, 25.08], [-3.98, -4.59, 26.86], [-1.99, -1.15, 26.86], [-0.07, -2.27, 29.01], [-3.94, -2.26, 28.66], [1.99, -3.66, 30.09], [-2.18, -3.59, 30.03], [0.04, -4.72, 31.66], [-4.0, -4.42, 31.82], [-0.12, -2.3, 31.86], [1.97, -8.04, 7.5], [0.04, -9.17, 8.86], [3.92, -9.22, 8.76], [1.97, -10.33, 10.25], [3.97, -6.88, 10.48], [-0.02, -11.49, 11.86], [2.02, -8.02, 11.82], [3.98, -9.18, 13.72], [0.0, -9.18, 13.72], [1.99, -10.33, 15.51], [3.98, -6.89, 15.51], [1.99, -8.04, 17.01], [0.0, -11.48, 17.01], [0.0, -9.18, 18.51], [3.98, -9.18, 18.51], [3.98, -6.89, 20.29], [1.99, -10.33, 20.29], [1.99, -8.04, 22.08], [0.0, -11.48, 22.08], [3.98, -9.18, 23.58], [0.0, -9.18, 23.58], [1.99, -10.33, 25.08], [-1.99, -10.33, 25.08], [0.0, -11.48, 26.86], [1.99, -8.04, 26.86], [3.98, -9.14, 28.7], [-0.01, -9.15, 28.66], [-0.01, -13.48, 30.28], [2.07, -10.17, 30.18], [3.91, -11.22, 31.92], [0.03, -11.36, 31.63], [4.17, -8.83, 33.36], [1.09, -9.82, 52.93], [4.57, -8.96, 52.93], [2.42, -5.24, 51.73], [0.26, -8.38, 51.73], [-1.28, -5.72, 51.88], [3.95, -7.89, 51.88], [0.34, -6.08, 51.89], [2.34, -7.53, 51.9], [-1.77, -7.3, 51.89], [-1.51, -9.76, 51.9], [4.46, -8.76, 50.54], [1.21, -10.02, 50.54], [2.66, -5.64, 49.69], [0.02, -7.96, 49.69], [0.98, -9.61, 48.48], [1.71, -3.99, 48.48], [3.21, -6.6, 48.48], [-0.53, -7.0, 48.48], [-1.15, -10.33, 48.48], [-2.14, -6.72, 48.48], [2.66, -8.13, 48.48], [0.02, -5.47, 48.48], [0.01, -7.94, 47.27], [2.67, -5.66, 47.27], [1.18, -9.96, 46.4], [4.49, -8.8, 46.4], [2.46, -5.29, 45.19], [0.22, -8.31, 45.19], [-1.25, -5.74, 45.19], [3.94, -7.86, 45.19], [0.35, -6.03, 45.19], [2.33, -7.56, 45.19], [-1.8, -7.28, 45.19], [-1.48, -9.77, 45.19], [4.49, -8.81, 43.98], [1.18, -9.96, 43.98], [2.67, -5.66, 43.11], [0.02, -7.94, 43.11], [0.97, -9.6, 41.9], [1.72, -4.01, 41.9], [3.22, -6.61, 41.9], [-0.54, -7.0, 41.9], [-1.14, -10.34, 41.9], [-2.14, -6.7, 41.9], [2.67, -8.14, 41.9], [0.02, -5.46, 41.9], [0.01, -7.94, 40.69], [2.67, -5.66, 40.69], [1.18, -9.96, 39.82], [4.49, -8.8, 39.82], [2.46, -5.29, 38.6], [0.22, -8.3, 38.62], [-1.25, -5.75, 38.63], [3.94, -7.87, 38.6], [0.35, -6.03, 38.62], [2.34, -7.58, 38.61], [-1.8, -7.28, 38.62], [-1.46, -9.77, 38.61], [4.5, -8.83, 37.4], [1.17, -9.97, 37.41], [2.71, -5.67, 36.54], [-0.0, -7.91, 36.54], [0.94, -9.58, 35.4], [1.79, -4.06, 35.27], [3.21, -6.65, 35.3], [-0.49, -7.04, 35.22], [-1.14, -10.4, 35.31], [-2.09, -6.68, 35.2], [2.64, -8.18, 35.39], [0.01, -5.47, 35.14], [0.08, -8.09, 34.11], [2.65, -5.72, 34.1], [-1.89, -4.65, 52.93], [1.59, -3.79, 52.93], [5.4, -10.4, 51.73], [-2.73, -3.21, 51.73], [1.71, -10.89, 51.88], [0.97, -2.72, 51.88], [3.32, -11.24, 51.89], [-0.64, -2.36, 51.9], [1.21, -12.46, 51.89], [-4.5, -4.59, 51.9], [1.47, -3.59, 50.54], [-1.78, -4.85, 50.54], [-0.32, -0.47, 49.69], [-2.96, -2.8, 49.69], [-2.01, -4.45, 48.48], [4.69, -9.16, 48.48], [0.23, -1.44, 48.48], [2.45, -12.17, 48.48], [-4.13, -5.16, 48.48], [0.85, -11.88, 48.48], [-0.33, -2.97, 48.48], [3.01, -10.63, 48.48], [-2.97, -2.78, 47.27], [-0.31, -0.49, 47.27], [-1.81, -4.8, 46.4], [1.51, -3.64, 46.4], [5.44, -10.46, 45.19], [-2.76, -3.15, 45.19], [1.73, -10.91, 45.19], [0.96, -2.69, 45.19], [3.33, -11.2, 45.19], [-0.65, -2.4, 45.19], [1.18, -12.45, 45.19], [-4.46, -4.6, 45.19], [1.51, -3.64, 43.98], [-1.81, -4.8, 43.98], [-0.31, -0.49, 43.11], [-2.97, -2.78, 43.11], [-2.02, -4.43, 41.9], [4.7, -9.17, 41.9], [0.24, -1.44, 41.9], [2.45, -12.16, 41.9], [-4.12, -5.17, 41.9], [0.84, -11.87, 41.9], [-0.31, -2.97, 41.9], [3.0, -10.63, 41.9], [-2.97, -2.78, 40.69], [-0.31, -0.49, 40.69], [-1.81, -4.8, 39.82], [1.51, -3.64, 39.82], [5.44, -10.46, 38.61], [-2.76, -3.14, 38.62], [1.73, -10.92, 38.63], [0.97, -2.7, 38.6], [3.33, -11.2, 38.62], [-0.64, -2.42, 38.61], [1.18, -12.45, 38.62], [-4.44, -4.61, 38.61], [1.52, -3.66, 37.39], [-1.79, -4.79, 37.41], [-0.32, -0.54, 36.55], [-2.98, -2.74, 36.53], [-2.01, -4.4, 35.4], [4.72, -9.25, 35.3], [0.26, -1.45, 35.29], [2.46, -12.23, 35.22], [-4.08, -5.16, 35.36], [0.85, -11.87, 35.17], [-0.27, -3.0, 35.28], [2.96, -10.66, 35.14], [-2.9, -2.92, 34.09], [-0.27, -0.45, 34.14]], "largest_force_eV_per_A": 0.076}, "notes_on_the_results": {"warnings": ["Ba₂NF's bare levels, and so the dipole, are those of its partly filled plane, and may be far from a real surface's. So may the line-up, where the crystals hardly bond.", "In the slab of ZrSiO₄, the elements' potentials have shifted from the bulk's by amounts that differ by 0.25 eV, and their mean places its edges.", "The joined cell has rearranged, moving an atom of F in Ba₂NF by 2.3 Å, and another search could end elsewhere."]}, "run_times": ["structure search with the learned potential PET-MAD and D3 (240 atoms): 538 s on 16 vCPUs (Intel Xeon).", "r²SCAN+rVV10 potentials and edges of a bulk crystal in our DFT code, 2 runs (4 to 12 atoms): 5 s each on 16 vCPUs (AMD EPYC).", "HSE06 band edges of a bulk crystal in our DFT code, 2 runs (4 to 12 atoms): 5 to 9 s each on 16 vCPUs (AMD EPYC).", "r²SCAN+rVV10 relaxation of a slab in our DFT code, 3 runs (96 to 240 atoms): 94 to 1,365 s each on 16 vCPUs (AMD EPYC, Intel Xeon).", "r²SCAN+rVV10 single point of a slab in our DFT code, 3 runs (96 to 240 atoms): 69 to 516 s each on 16 vCPUs (Intel Xeon)."]}